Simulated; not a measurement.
{"material": "F-43m InSb(110) on P4₂/mnm MgF₂(110)", "family": "junctions of semiconductors and insulators", "design": {"substrate": "MgF2", "film": "InSb", "fit": 1}, "method": "One abrupt interface between two stoichiometric slabs in vacuum, at 0 K, with the film strained to the substrate. Indices are on the axes of each space group's standard setting. Each crystal was relaxed beforehand in r²SCAN+rVV10 in VASP. The learned potential PET-MAD ranked its faces and endings, and with D3 chose the arrangement, and but for magnetic metals and some other magnets set the film's thinning and inner displacements and each slab's far face, which DFT holds as they are. r²SCAN+rVV10 in our DFT code (PAW, 480 eV, dipole correction) relaxed up to 6 Å on each side of the interface, and the same atoms of each slab alone, for up to three pairs of endings. The values are those of the pair with the highest work of separation less the cost of its two cuts, which is the potential's less what the bare slabs gain in DFT. Band edges are those of the unstrained bulk crystals in HSE06, plus any spin–orbit shift from r²SCAN in VASP, lined up by the atoms' potentials in each slab's middle, and followed to the interface along any field there.", "check_against_measurements": {"summary": "The valence offsets were compared with published measurements on 103 pairs, whatever face was measured, and the conduction offsets on 40, many of them derived from measured gaps. They were 0.91 and 0.93 eV off (root mean square). Half of the valence offsets were within 0.38 eV, but 19 missed by over 1 eV, and the worst by 3.9 eV. Sorted afterwards, those with a face that is said to be made neutral by a partly filled plane, or with a warning of a field, did no better than predicting no change, and those with a gap of over 6 eV were about 1.2 eV off. The work and the dipole are unchecked. About a fifth of the library was added after this comparison: most of its magnets, ordered alloys and semimetals, every crystal of over 24 atoms, and those with Pr, Nd or a noble gas.", "properties": {"valence offset": {"bar": "missed, with a mean error in a change of 0.92 eV, against a bar of 0.35 and 1.76 for predicting no change", "least_change_taken_as_resolved": "0.95 eV"}, "conduction offset": {"bar": "missed, with a mean error in a change of 0.70 eV, against a bar of 0.35 and 1.42 for predicting no change", "least_change_taken_as_resolved": "0.95 eV"}}}, "known_limit": "Our DFT code often warns that a k-mesh, which is shifted off Γ, lacks the crystal's symmetry. For 107 bulk crystals with that warning, the HSE06 gaps were within 0.1 eV of VASP's. Its effect on the slabs is untested.", "warnings": ["Nothing tests how far the two crystals would react in time, or whether this interface could be grown. Other faces, endings or oxygen contents can give very different values."], "caution": "Some of these results are doubtful; see the notes after them.", "substrate": {"formula": "MgF2", "space_group": "P4_2/mnm", "lattice_lengths_A": [4.586, 4.586, 3.027], "face": "(110)", "cells_in_the_ending": 1, "outer_planes_before_relaxing": "F, Mg₂F₂ at 1.3 Å, F at 2.6 Å", "on_the_relaxed_bare_face": "each element's outermost atom lies at a depth of 0.0 Å for F and 1.1 Å for Mg", "hse06_gap_eV": 9.63, "r2scan_rvv10_gap_without_spin_orbit_coupling_eV": 8.14, "spin_orbit_coupling_included": false, "bare_ionisation_energy_eV": 11.37, "bare_electron_affinity_eV": 1.74}, "film": {"formula": "InSb", "space_group": "F-43m", "lattice_lengths_A": [6.528, 6.528, 6.528], "face": "(110)", "cells_in_the_ending": 1, "outer_planes_before_relaxing": "InSb, InSb at 2.3 Å", "on_the_relaxed_bare_face": "each element's outermost atom lies at a depth of 0.0 Å for Sb and 0.8 Å for In", "note": "The lattice lengths are the unstrained crystal's, and the bare levels the strained film's.", "hse06_gap_eV": 0.09, "r2scan_rvv10_gap_without_spin_orbit_coupling_eV": 0.09, "spin_orbit_coupling_included": true, "bare_ionisation_energy_eV": 4.55, "bare_electron_affinity_eV": 4.47}, "fit": "2 cells of InSb(110) on 3 of MgF₂(110), with [001] along [1-10], in 58.9 Å² and 148 atoms; the film is strained by −0.6% and −1.6% in the plane and +0.8% along its normal", "values": {"valence_offset_eV": 6.42, "conduction_offset_eV": -3.12, "work_of_separation_J_per_m2": 0.57, "shortest_distance_across_A": 2.4, "interface_dipole_eV": -0.4, "alignment": "straddling (type I), with the lower conduction edge in InSb and the higher valence edge in InSb"}, "standard_errors": {}, "definitions": {"valence_offset_eV": "The film's valence edge less the substrate's.", "conduction_offset_eV": "The film's conduction edge less the substrate's.", "work_of_separation_J_per_m2": "The energy to part the interface into two relaxed slabs, with the film still strained.", "shortest_distance_across_A": "The shortest distance between an atom of the substrate and one of the film.", "interface_dipole_eV": "How far joining raises the film's levels against the substrate's, from where a common vacuum level puts them."}, "search": ["the learned potential PET-MAD, with D3's dispersion, relaxed 32 placings, and has a work of separation of 0.54 J/m² for this one", "MgF₂ ends, before relaxing and in one cell of its face, in F, Mg₂F₂ at 1.3 Å, F at 2.6 Å", "InSb ends, before relaxing and in one cell of its face, in InSb, InSb at 2.3 Å"], "other_endings": [], "bonding": "shortest distance across 2.40 Å (In–F, the film's atom first); contacts within 1.17 times their covalent radii and 0.7 Å of both atoms' shortest: Sb–Mg 1.7 per nm² at 2.97 Å", "structure": {"cell_A": [[0.0, 6.486, 0.0], [-9.08, 0.0, 0.0], [0.0, 0.0, 56.0]], "symbols": "F Mg Mg F F F F Mg Mg F F F F Mg Mg F F F F Mg Mg F F F F Mg Mg F F F F Mg Mg F F F F Mg Mg F F F F Mg Mg F F F F Mg Mg F F F F Mg Mg F F F F Mg Mg F F F F Mg Mg F F F F Mg Mg F F F F Mg Mg F F F F Mg Mg F F F F Mg Mg F F F F Mg Mg F F F F Mg Mg F F F In Sb In Sb In Sb In Sb In Sb In Sb In Sb In Sb In Sb In Sb In Sb In Sb In Sb In Sb In Sb In Sb In Sb In Sb In Sb In Sb", "substrate_atoms": 108, "positions_from_the_learned_potential_A": [[-6.06, 0.01, 7.08], [-6.05, 3.24, 8.49], [-4.54, 0.0, 8.23], [-4.54, 2.02, 8.28], [-4.54, 4.47, 8.27], [-6.06, 6.48, 9.64], [-6.05, 3.25, 10.39], [-6.05, 0.0, 11.61], [-4.54, 3.24, 11.69], [-4.54, 5.2, 11.65], [-4.54, 1.29, 11.64], [-6.05, 3.24, 12.94], [-6.05, 0.0, 13.62], [-6.05, 3.24, 14.9], [-4.54, 0.0, 14.9], [-4.54, 1.96, 14.9], [-4.54, 4.52, 14.9], [-6.05, 0.0, 16.18], [-6.05, 3.24, 16.87], [-6.05, 0.0, 18.15], [-4.54, 3.24, 18.15], [-4.54, 5.21, 18.15], [-4.54, 1.28, 18.15], [-6.05, 3.24, 19.43], [-6.05, 0.0, 20.11], [-6.05, 3.24, 21.41], [-4.54, 0.0, 21.35], [-4.54, 1.96, 21.41], [-4.54, 4.53, 21.43], [-6.05, 0.02, 22.65], [-6.05, 3.21, 23.42], [-6.04, 6.48, 24.56], [-4.54, 3.24, 24.76], [-4.54, 5.2, 24.58], [-4.54, 1.28, 24.67], [-6.11, 3.33, 26.03], [-3.03, 0.01, 7.08], [-3.02, 3.24, 8.49], [-1.52, 0.0, 8.23], [-1.51, 2.02, 8.28], [-1.51, 4.47, 8.27], [-3.03, 6.48, 9.64], [-3.03, 3.25, 10.39], [-3.03, 0.0, 11.61], [-1.51, 3.24, 11.69], [-1.51, 5.2, 11.65], [-1.51, 1.29, 11.64], [-3.03, 3.24, 12.94], [-3.03, 0.0, 13.62], [-3.03, 3.24, 14.9], [-1.51, 0.0, 14.9], [-1.51, 1.96, 14.9], [-1.51, 4.52, 14.9], [-3.03, 0.0, 16.18], [-3.03, 3.24, 16.87], [-3.03, 0.0, 18.15], [-1.51, 3.24, 18.15], [-1.51, 5.21, 18.15], [-1.51, 1.28, 18.15], [-3.03, 3.24, 19.43], [-3.03, 0.0, 20.11], [-3.03, 3.24, 21.41], [-1.51, 0.0, 21.38], [-1.52, 1.96, 21.4], [-1.52, 4.53, 21.42], [-3.03, 0.02, 22.65], [-3.03, 3.21, 23.42], [-3.04, 6.48, 24.56], [-1.49, 3.22, 24.69], [-1.55, 5.22, 24.66], [-1.56, 1.25, 24.74], [-2.97, 3.33, 26.03], [-0.0, 0.01, 7.08], [-9.08, 3.24, 8.49], [-7.57, 0.0, 8.23], [-7.56, 2.02, 8.28], [-7.56, 4.47, 8.27], [-0.0, 6.48, 9.64], [-0.0, 3.25, 10.39], [-9.08, 0.0, 11.61], [-7.57, 3.24, 11.69], [-7.57, 5.2, 11.65], [-7.57, 1.29, 11.64], [0.0, 3.24, 12.94], [0.0, 0.0, 13.62], [0.0, 3.24, 14.9], [-7.57, 0.0, 14.9], [-7.57, 1.96, 14.9], [-7.57, 4.52, 14.9], [0.0, 0.0, 16.18], [0.0, 3.24, 16.87], [0.0, 0.0, 18.15], [-7.57, 3.24, 18.15], [-7.57, 5.21, 18.15], [-7.57, 1.28, 18.15], [0.0, 3.24, 19.43], [0.0, 0.0, 20.11], [-0.0, 3.24, 21.39], [-7.57, 0.0, 21.38], [-7.56, 1.96, 21.41], [-7.56, 4.53, 21.42], [-9.08, 0.02, 22.71], [-9.08, 3.22, 23.36], [-9.08, 0.0, 24.68], [-7.59, 3.22, 24.69], [-7.52, 5.22, 24.66], [-7.52, 1.25, 24.74], [-9.08, 3.22, 25.89], [-4.55, 1.48, 48.09], [-2.27, 2.87, 48.92], [-2.27, 4.19, 46.39], [-4.54, 5.85, 46.29], [-4.54, 1.01, 44.0], [-2.27, 2.66, 44.0], [-2.27, 4.25, 41.67], [-4.54, 5.9, 41.67], [-4.54, 1.01, 39.35], [-2.27, 2.66, 39.35], [-2.27, 4.25, 37.02], [-4.54, 5.9, 37.02], [-4.54, 1.01, 34.69], [-2.27, 2.66, 34.69], [-2.27, 4.25, 32.37], [-4.54, 5.9, 32.37], [-4.54, 0.99, 30.04], [-2.27, 2.61, 30.09], [-2.36, 4.47, 27.99], [-4.53, 6.18, 27.6], [-0.01, 1.48, 48.09], [-6.81, 2.87, 48.92], [-6.81, 4.19, 46.39], [-9.08, 5.85, 46.29], [-0.0, 1.01, 44.0], [-6.81, 2.66, 44.0], [-6.81, 4.25, 41.67], [-0.0, 5.9, 41.67], [-0.0, 1.01, 39.35], [-6.81, 2.66, 39.35], [-6.81, 4.25, 37.02], [-0.0, 5.9, 37.02], [-0.0, 1.01, 34.69], [-6.81, 2.66, 34.69], [-6.81, 4.25, 32.37], [-0.0, 5.9, 32.37], [-0.0, 0.94, 29.95], [-6.81, 2.61, 30.09], [-6.7, 4.47, 27.99], [-9.07, 5.93, 27.6]], "relaxed_positions_A": [[-6.06, 0.01, 7.08], [-6.05, 3.24, 8.49], [-4.54, 0.0, 8.23], [-4.54, 2.02, 8.28], [-4.54, 4.47, 8.27], [-6.06, 6.48, 9.64], [-6.05, 3.25, 10.39], [-6.05, 0.0, 11.61], [-4.54, 3.24, 11.69], [-4.54, 5.2, 11.65], [-4.54, 1.29, 11.64], [-6.05, 3.24, 12.94], [-6.05, 0.0, 13.62], [-6.05, 3.24, 14.9], [-4.54, 0.0, 14.9], [-4.54, 1.96, 14.9], [-4.54, 4.52, 14.9], [-6.05, 0.0, 16.18], [-6.05, 3.24, 16.87], [-6.05, 0.0, 18.15], [-4.54, 3.24, 18.15], [-4.54, 5.21, 18.15], [-4.54, 1.28, 18.15], [-6.05, 3.24, 19.43], [-6.05, 0.0, 20.11], [-6.05, 3.24, 21.43], [-4.54, 0.0, 21.37], [-4.54, 1.97, 21.39], [-4.54, 4.53, 21.42], [-6.05, 0.02, 22.65], [-6.05, 3.21, 23.42], [-6.04, 6.48, 24.59], [-4.54, 3.24, 24.77], [-4.54, 5.2, 24.55], [-4.54, 1.28, 24.65], [-6.1, 3.32, 26.02], [-3.03, 0.01, 7.08], [-3.02, 3.24, 8.49], [-1.52, 0.0, 8.23], [-1.51, 2.02, 8.28], [-1.51, 4.47, 8.27], [-3.03, 6.48, 9.64], [-3.03, 3.25, 10.39], [-3.03, 0.0, 11.61], [-1.51, 3.24, 11.69], [-1.51, 5.2, 11.65], [-1.51, 1.29, 11.64], [-3.03, 3.24, 12.94], [-3.03, 0.0, 13.62], [-3.03, 3.24, 14.9], [-1.51, 0.0, 14.9], [-1.51, 1.96, 14.9], [-1.51, 4.52, 14.9], [-3.03, 0.0, 16.18], [-3.03, 3.24, 16.87], [-3.03, 0.0, 18.15], [-1.51, 3.24, 18.15], [-1.51, 5.21, 18.15], [-1.51, 1.28, 18.15], [-3.03, 3.24, 19.43], [-3.03, 0.0, 20.11], [-3.03, 3.24, 21.43], [-1.51, 0.0, 21.39], [-1.51, 1.96, 21.39], [-1.52, 4.53, 21.41], [-3.03, 0.02, 22.66], [-3.03, 3.21, 23.42], [-3.04, 6.48, 24.59], [-1.49, 3.22, 24.71], [-1.55, 5.22, 24.64], [-1.55, 1.24, 24.73], [-2.98, 3.32, 26.02], [-0.0, 0.01, 7.08], [-9.08, 3.24, 8.49], [-7.57, 0.0, 8.23], [-7.56, 2.02, 8.28], [-7.56, 4.47, 8.27], [-0.0, 6.48, 9.64], [-0.0, 3.25, 10.39], [-9.08, 0.0, 11.61], [-7.57, 3.24, 11.69], [-7.57, 5.2, 11.65], [-7.57, 1.29, 11.64], [0.0, 3.24, 12.94], [0.0, 0.0, 13.62], [0.0, 3.24, 14.9], [-7.57, 0.0, 14.9], [-7.57, 1.96, 14.9], [-7.57, 4.52, 14.9], [0.0, 0.0, 16.18], [0.0, 3.24, 16.87], [0.0, 0.0, 18.15], [-7.57, 3.24, 18.15], [-7.57, 5.21, 18.15], [-7.57, 1.28, 18.15], [0.0, 3.24, 19.43], [0.0, 0.0, 20.11], [-0.0, 3.24, 21.4], [-7.57, 0.0, 21.39], [-7.57, 1.96, 21.39], [-7.56, 4.53, 21.41], [-9.08, 0.02, 22.7], [-9.08, 3.21, 23.36], [-9.08, 0.0, 24.68], [-7.59, 3.22, 24.71], [-7.53, 5.22, 24.64], [-7.52, 1.24, 24.73], [-9.08, 3.21, 25.91], [-4.54, 1.47, 48.11], [-2.27, 2.86, 48.94], [-2.26, 4.18, 46.41], [-4.53, 5.84, 46.31], [-4.54, 1.0, 44.02], [-2.27, 2.65, 44.02], [-2.27, 4.24, 41.69], [-4.54, 5.89, 41.69], [-4.54, 1.0, 39.37], [-2.27, 2.65, 39.37], [-2.27, 4.24, 37.04], [-4.54, 5.89, 37.04], [-4.54, 1.0, 34.71], [-2.27, 2.65, 34.71], [-2.27, 4.24, 32.39], [-4.54, 5.89, 32.39], [-4.54, 0.98, 30.07], [-2.26, 2.6, 30.09], [-2.35, 4.48, 28.03], [-4.54, 6.17, 27.6], [-0.0, 1.47, 48.11], [-6.81, 2.86, 48.94], [-6.8, 4.18, 46.41], [-9.07, 5.84, 46.31], [0.0, 1.0, 44.02], [-6.81, 2.65, 44.02], [-6.81, 4.24, 41.69], [0.0, 5.89, 41.69], [0.0, 1.0, 39.37], [-6.81, 2.65, 39.37], [-6.81, 4.24, 37.04], [0.0, 5.89, 37.04], [0.0, 1.0, 34.71], [-6.81, 2.65, 34.71], [-6.81, 4.24, 32.39], [0.0, 5.89, 32.39], [0.0, 0.94, 29.99], [-6.81, 2.6, 30.09], [-6.73, 4.48, 28.03], [-9.08, 5.96, 27.6]], "largest_force_eV_per_A": 0.01}, "notes_on_the_results": {"warnings": ["r²SCAN inverts InSb's bands, at least with spin–orbit coupling, so its shifts are those of its p and s levels at Γ, which were told apart once beforehand. Its edges are less sure for that."]}, "run_times": ["structure search with the learned potential PET-MAD and D3 (148 atoms): 303 s on 16 vCPUs (AMD EPYC).", "r²SCAN+rVV10 potentials and edges of a bulk crystal in our DFT code, 2 runs (2 to 6 atoms): 3 to 5 s each on 16 vCPUs (AMD EPYC).", "HSE06 band edges of a bulk crystal in our DFT code, 2 runs (2 to 6 atoms): 5 to 6 s each on 16 vCPUs (AMD EPYC, Intel Xeon).", "r²SCAN+rVV10 relaxation of a slab in our DFT code, 3 runs (40 to 148 atoms): 55 to 413 s each on 16 vCPUs (AMD EPYC).", "r²SCAN+rVV10 single point of a slab in our DFT code, 3 runs (40 to 148 atoms): 37 to 196 s each on 16 vCPUs (AMD EPYC)."]}